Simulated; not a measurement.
{"series": "Adsorption of ammonia and the primary amines, RNH2, on fluorinated α-Al₂O₃(0001), with 15.3 bridging F per nm²", "what_changes": "the group R", "about": "These values are gathered from the members' own records, and the series may have further members that aren't given here. A pair of members is compared in the methods that have both. The methods disagree on it if two put it in opposite orders, each by more than any stated margin, and it's otherwise too close to tell if one is within that margin. Signs are counted likewise. A percentage is null where the mean size is within the margin. Agreement between methods doesn't show that they're right.", "quantities": [{"quantity": "adsorption energy, in eV", "methods_and_checks": ["Plane-wave PAW DFT, with one adsorbate in a periodic slab's cell. A learned potential proposed the poses, r²SCAN+rVV10 relaxed the best, and the other functionals took its lowest structure, which they relaxed again on metals and left as it was elsewhere, so another form may be lower in them. Each value is for the lowest structure found in which the adsorbate stays whole, counted from the clean slab and the free adsorbate, and is negative for binding. A member that reacted in every start, or in effect in its lowest structure, is missing. Reactions weren't searched for and no barrier was calculated, so a member with no remark on a lower product may be only metastable too. Members can also differ in their cell, as each one's coverage shows, and unlike surfaces in their slab's thickness and in how fully they're ended."], "members": [{"member": "NH3", "note": "0.7 per nm²; no bond to the surface; its class is unchecked against measurements", "r²SCAN+rVV10": -0.19, "rev-vdW-DF2": -0.15, "RPBE-D3": -0.13, "HSE06-D3": -0.18, "ωB97M-V": -0.2}, {"member": "MeNH2", "note": "0.7 per nm²; no bond to the surface; its class is unchecked against measurements", "r²SCAN+rVV10": -0.28, "rev-vdW-DF2": -0.23, "RPBE-D3": -0.21, "HSE06-D3": -0.28, "ωB97M-V": -0.3}, {"member": "EtNH2", "note": "0.7 per nm²; no bond to the surface; its class is unchecked against measurements", "r²SCAN+rVV10": -0.32, "rev-vdW-DF2": -0.26, "RPBE-D3": -0.27, "HSE06-D3": -0.33, "ωB97M-V": -0.34}, {"member": "tBuNH2", "note": "0.7 per nm²; no bond to the surface; its class is unchecked against measurements", "r²SCAN+rVV10": -0.38, "rev-vdW-DF2": -0.32, "RPBE-D3": -0.33, "HSE06-D3": -0.41, "ωB97M-V": -0.41}, {"member": "aniline", "note": "0.7 per nm²; no bond to the surface; its class is unchecked against measurements", "r²SCAN+rVV10": -0.51, "rev-vdW-DF2": -0.42, "RPBE-D3": -0.44, "HSE06-D3": -0.57, "ωB97M-V": -0.55}], "agreement": {"margin": 0.05, "all methods": {"on_each_member's_sign": {"agree": 5, "disagree": 0}, "on_each_pair's_order": {"agree": 9, "disagree": 0, "too_close_to_tell": 1}}, "rev-vdW-DF2 against r²SCAN+rVV10": {"on_each_member's_sign": {"agree": 5, "disagree": 0}, "on_each_pair's_order": {"agree": 9, "disagree": 0, "too_close_to_tell": 1}, "mean_difference": 0.06, "mean_absolute_difference_as_percent_of_the_mean_size": 17.9, "mean_absolute_difference_in_changes_between_members_as_percent_of_their_mean_size": 14.9}, "RPBE-D3 against r²SCAN+rVV10": {"on_each_member's_sign": {"agree": 5, "disagree": 0}, "on_each_pair's_order": {"agree": 9, "disagree": 0, "too_close_to_tell": 1}, "mean_difference": 0.06, "mean_absolute_difference_as_percent_of_the_mean_size": 17.9, "mean_absolute_difference_in_changes_between_members_as_percent_of_their_mean_size": 8.1}, "HSE06-D3 against r²SCAN+rVV10": {"on_each_member's_sign": {"agree": 5, "disagree": 0}, "on_each_pair's_order": {"agree": 9, "disagree": 0, "too_close_to_tell": 1}, "mean_difference": -0.018, "mean_absolute_difference_as_percent_of_the_mean_size": 6.5, "mean_absolute_difference_in_changes_between_members_as_percent_of_their_mean_size": 23.0}, "ωB97M-V against r²SCAN+rVV10": {"on_each_member's_sign": {"agree": 5, "disagree": 0}, "on_each_pair's_order": {"agree": 9, "disagree": 0, "too_close_to_tell": 1}, "mean_difference": -0.024, "mean_absolute_difference_as_percent_of_the_mean_size": 7.1, "mean_absolute_difference_in_changes_between_members_as_percent_of_their_mean_size": 9.5}}}]}